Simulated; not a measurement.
{"formula": "NaCm3SiS7", "space_group": "P6_3", "property": "Bader charges", "method": {"name": "r²SCAN, with Bader's analysis of the density", "program": "our DFT code", "known_error": "In our tests on over 100 crystals, our DFT code's and VASP's mean charges of an element differed by 0.01 e in the median, and by about 0.3 e at most, in perchlorates, where our DFT code's match a calculation with all the electrons."}, "notes": ["Sites are numbered by element in the order of the structure's list, and are given only where an element's atoms differ by 0.05 e or more.", "A Bader charge is not an oxidation state: in a salt it's usually smaller, and in an alloy it also counts how the atoms share the space.", "Our own script averages the atoms' charges, and gives any maximum of the density on a bond between two like atoms of a non-metal or metalloid to those atoms.", "The values leave out spin–orbit coupling.", "The remaining notes are on the crystal's structure and ground state.", "Nearly all the compounds of Cm from which the hull is built are copies of like elements' compounds, so a missing competing phase is likelier than usual.", "The gap in r²SCAN is typically 20 to 30% too narrow, by our tests.", "r²SCAN can choose the wrong magnetic order, or give one to a crystal that really has none."], "structure": {"cell": {"a": 10.154, "c": 5.75}, "sites": [["Na", "2a", 0, 0, 0], ["Cm", "6c", 0.126, 0.3609, 0.2717], ["Si", "2b", "1/3", "2/3", 0.8601], ["S", "2b", "1/3", "2/3", 0.4943], ["S", "6c", 0.0904, 0.2585, 0.7485], ["S", "6c", 0.1127, 0.5895, 0.006]], "relaxed_in": "r²SCAN", "starting_structure": "a guess, made by putting other elements into another crystal's structure, with its cell estimated from like compounds, by learned potentials and a fit to DFT's volumes"}, "values": {"mean_charges_e": {"Na": 0.82, "Cm": 1.9, "Si": 2.71, "S": -1.32}, "charges_of_unlike_sites_e": {"S1": -1.36, "S2": -1.3, "S3": -1.31}, "mean_basin_volumes_Å3": {"Na": 7.5, "Cm": 19.5, "Si": 5.4, "S": 26.5}}, "ground_state": {"method": "r²SCAN", "program": "our DFT code", "energy_above_hull_meV_per_atom": 25, "magnetic_order": "antiferromagnetic"}, "run_times": {"this_property": ["Our DFT code, r²SCAN single point with Bader charges (24 atoms, 112 k-points, spin-polarised): 68 s on 16 vCPUs (Intel Xeon)."]}}